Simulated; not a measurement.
{"material": "P-31m Li₂ZrF₆(10-10) on C2/m HgCdO₂(11-1)", "family": "junctions of semiconductors and insulators", "design": {"substrate": "HgCdO2", "film": "Li2ZrF6", "fit": 1}, "method": "One abrupt interface between two stoichiometric slabs in vacuum, at 0 K, with the film strained to the substrate. Indices are on the axes of each space group's standard setting. Each crystal was relaxed beforehand in r²SCAN+rVV10 in VASP. The learned potential PET-MAD ranked its faces and endings, and with D3 chose the arrangement, and but for magnetic metals and some other magnets set the film's thinning and inner displacements and each slab's far face, which DFT holds as they are. r²SCAN+rVV10 in our DFT code (PAW, 480 eV, dipole correction) relaxed up to 6 Å on each side of the interface, and the same atoms of each slab alone, for up to three pairs of endings. The values are those of the pair with the highest work of separation less the cost of its two cuts, which is the potential's less what the bare slabs gain in DFT. Band edges are those of the unstrained bulk crystals in HSE06, plus any spin–orbit shift from r²SCAN in VASP, lined up by the atoms' potentials in each slab's middle, and followed to the interface along any field there.", "check_against_measurements": {"summary": "The valence offsets were compared with published measurements on 103 pairs, whatever face was measured, and the conduction offsets on 40, many of them derived from measured gaps. They were 0.91 and 0.93 eV off (root mean square). Half of the valence offsets were within 0.38 eV, but 19 missed by over 1 eV, and the worst by 3.9 eV. Sorted afterwards, those with a face that is said to be made neutral by a partly filled plane, or with a warning of a field, did no better than predicting no change, and those with a gap of over 6 eV were about 1.2 eV off. The work and the dipole are unchecked. About a fifth of the library was added after this comparison: most of its magnets, ordered alloys and semimetals, every crystal of over 24 atoms, and those with Pr, Nd or a noble gas.", "properties": {"valence offset": {"bar": "missed, with a mean error in a change of 0.92 eV, against a bar of 0.35 and 1.76 for predicting no change", "least_change_taken_as_resolved": "0.95 eV"}, "conduction offset": {"bar": "missed, with a mean error in a change of 0.70 eV, against a bar of 0.35 and 1.42 for predicting no change", "least_change_taken_as_resolved": "0.95 eV"}}}, "known_limit": "Our DFT code often warns that a k-mesh, which is shifted off Γ, lacks the crystal's symmetry. For 107 bulk crystals with that warning, the HSE06 gaps were within 0.1 eV of VASP's. Its effect on the slabs is untested.", "warnings": ["Nothing tests how far the two crystals would react in time, or whether this interface could be grown. Other faces, endings or oxygen contents can give very different values."], "substrate": {"formula": "HgCdO2", "space_group": "C2/m", "lattice_lengths_A": [6.019, 3.463, 6.466], "face": "(11-1)", "cells_in_the_ending": 1, "outer_planes_before_relaxing": "O, HgCd at 0.6 Å, O at 1.1 Å, O at 2.8 Å", "on_the_relaxed_bare_face": "each element's outermost atom lies at a depth of 0.0 Å for O, 0.4 Å for Hg and 0.5 Å for Cd", "hse06_gap_eV": 1.85, "r2scan_rvv10_gap_without_spin_orbit_coupling_eV": 0.79, "spin_orbit_coupling_included": true, "bare_ionisation_energy_eV": 6.23, "bare_electron_affinity_eV": 4.38}, "film": {"formula": "Li2ZrF6", "space_group": "P-31m", "lattice_lengths_A": [4.905, 4.905, 4.611], "face": "(10-10)", "cells_in_the_ending": 1, "outer_planes_before_relaxing": "LiF₂, ZrF₂ at 1.4 Å, LiF₂ at 2.8 Å", "on_the_relaxed_bare_face": "each element's outermost atom lies at a depth of 0.0 Å for F, 0.2 Å for Li and 1.4 Å for Zr", "note": "The lattice lengths are the unstrained crystal's, and the bare levels the strained film's.", "hse06_gap_eV": 8.98, "r2scan_rvv10_gap_without_spin_orbit_coupling_eV": 7.45, "spin_orbit_coupling_included": true, "bare_ionisation_energy_eV": 10.55, "bare_electron_affinity_eV": 1.57}, "fit": "2 cells of Li₂ZrF₆(10-10) on 2 of HgCdO₂(11-1), with [1-21-3] along [112], in 46.1 Å² and 154 atoms; the film is strained by +3.2% and −1.3% in the plane and −0.1% along its normal", "values": {"valence_offset_eV": -4.56, "conduction_offset_eV": 2.58, "work_of_separation_J_per_m2": 0.57, "shortest_distance_across_A": 2.01, "interface_dipole_eV": -0.24, "alignment": "straddling (type I), with the lower conduction edge in HgCdO₂ and the higher valence edge in HgCdO₂"}, "standard_errors": {}, "definitions": {"valence_offset_eV": "The film's valence edge less the substrate's.", "conduction_offset_eV": "The film's conduction edge less the substrate's.", "work_of_separation_J_per_m2": "The energy to part the interface into two relaxed slabs, with the film still strained.", "shortest_distance_across_A": "The shortest distance between an atom of the substrate and one of the film.", "interface_dipole_eV": "How far joining raises the film's levels against the substrate's, from where a common vacuum level puts them."}, "search": ["the learned potential PET-MAD, with D3's dispersion, relaxed 32 placings, and has a work of separation of 0.60 J/m² for this one", "HgCdO₂ ends, before relaxing and in one cell of its face, in O, HgCd at 0.6 Å, O at 1.1 Å, O at 2.8 Å", "Li₂ZrF₆ ends, before relaxing and in one cell of its face, in LiF₂, ZrF₂ at 1.4 Å, LiF₂ at 2.8 Å"], "other_endings": [], "bonding": "shortest distance across 2.01 Å (Li–O, the film's atom first); contacts within 1.17 times their covalent radii and 0.7 Å of both atoms' shortest: Li–O 2.2 per nm² at 2.01 Å", "structure": {"cell_A": [[-0.345, 6.635, 0.0], [-6.944, 0.0, 0.0], [0.0, 0.0, 56.0]], "symbols": "O Hg Cd O O Hg Cd O O Hg Cd O O Hg Cd O O Hg Cd O O Hg Cd O O Hg Cd O O Hg Cd O O Hg Cd O O Hg Cd O O Hg Cd O O Hg Cd O O Hg Cd O O Hg Cd O O Hg Cd O O Hg Cd O F F Li Zr F F Li F F F F Li Zr F F Li F F F F Li Zr F F Li F F F F Li Zr F F Li F F F F Li Zr F F Li F F F F Li Zr F F Li F F F F Li Zr F F Li F F F F Li Zr F F Li F F F F Li Zr F F Li F F F F Li Zr F F Li F F", "substrate_atoms": 64, "positions_from_the_learned_potential_A": [[-1.63, 5.25, 6.82], [-1.43, 0.54, 7.19], [-3.35, 3.95, 7.32], [-1.59, 2.47, 7.63], [-3.34, 4.14, 9.59], [-3.52, 6.04, 10.06], [-1.61, 2.71, 9.99], [-3.35, 1.31, 10.53], [-1.61, 3.07, 12.26], [-1.78, 4.97, 12.83], [-3.34, 1.65, 12.83], [-1.61, 0.24, 13.39], [-3.34, 2.07, 15.1], [-3.51, 3.97, 15.66], [-1.6, 0.66, 15.66], [-3.68, 5.88, 16.22], [-1.59, 1.08, 17.93], [-1.76, 2.98, 18.49], [-3.67, 6.3, 18.49], [-1.93, 4.88, 19.06], [-3.32, 0.08, 20.76], [-3.49, 1.99, 21.32], [-1.93, 5.3, 21.32], [-3.66, 3.89, 21.89], [-1.91, 5.65, 23.6], [-1.75, 0.91, 24.1], [-3.65, 4.26, 24.16], [-1.94, 2.79, 24.61], [-3.62, 4.56, 26.47], [-3.84, 6.48, 26.94], [-1.94, 2.99, 26.89], [-0.1, 1.74, 27.34], [-5.1, 5.25, 6.82], [-4.9, 0.54, 7.19], [-6.82, 3.95, 7.32], [-5.07, 2.47, 7.63], [-6.82, 4.14, 9.59], [-6.99, 6.04, 10.06], [-5.08, 2.71, 9.99], [-6.82, 1.31, 10.53], [-5.08, 3.07, 12.26], [-5.25, 4.97, 12.83], [-6.82, 1.65, 12.83], [-5.08, 0.24, 13.39], [-6.81, 2.07, 15.1], [-6.98, 3.97, 15.66], [-5.07, 0.66, 15.66], [-7.15, 5.88, 16.22], [-5.06, 1.08, 17.93], [-5.23, 2.98, 18.49], [-7.14, 6.3, 18.49], [-5.4, 4.88, 19.06], [-6.79, 0.08, 20.76], [-6.96, 1.99, 21.32], [-5.4, 5.3, 21.32], [-7.13, 3.89, 21.89], [-5.4, 5.66, 23.62], [-5.22, 0.92, 24.1], [-7.15, 4.24, 24.16], [-5.39, 2.83, 24.55], [-0.25, 4.53, 26.48], [-0.34, 6.47, 26.91], [-5.4, 3.17, 26.82], [-3.74, 1.74, 27.49], [-1.59, 3.04, 49.18], [-5.31, 3.47, 49.18], [-1.79, 4.91, 48.97], [-5.27, 4.91, 47.79], [-3.65, 1.77, 47.76], [-3.24, 4.73, 47.77], [-1.79, 4.92, 46.29], [-5.51, 3.51, 46.35], [-1.39, 3.0, 46.34], [-3.2, 4.67, 44.91], [-3.69, 1.84, 44.91], [-3.62, 6.57, 44.92], [-3.44, 3.25, 43.49], [-5.46, 3.5, 43.49], [-1.43, 3.01, 43.49], [-6.92, 3.25, 42.08], [-3.68, 1.83, 42.07], [-3.22, 4.67, 42.06], [-1.39, 3.01, 40.67], [-5.5, 3.49, 40.67], [-1.79, 4.91, 40.66], [-5.27, 4.91, 39.24], [-3.64, 1.84, 39.25], [-3.25, 4.67, 39.24], [-1.79, 4.91, 37.84], [-5.5, 3.49, 37.82], [-1.39, 3.01, 37.82], [-3.21, 4.67, 36.42], [-3.68, 1.83, 36.42], [-3.62, 6.57, 36.41], [-3.44, 3.25, 35.0], [-5.46, 3.5, 35.0], [-1.43, 3.01, 35.0], [-6.92, 3.23, 33.6], [-3.69, 1.85, 33.56], [-3.2, 4.68, 33.58], [-1.39, 2.99, 32.12], [-5.53, 3.48, 32.16], [-1.8, 4.91, 32.26], [-1.58, 1.59, 30.67], [-3.62, 1.76, 30.69], [-3.27, 4.73, 30.79], [-1.84, 4.93, 29.64], [-5.31, 3.54, 29.28], [-1.63, 3.13, 29.32], [-5.23, 6.36, 49.18], [-1.67, 0.15, 49.18], [-5.09, 1.6, 48.97], [-1.62, 1.6, 47.79], [-0.35, 5.09, 47.76], [-6.54, 1.42, 47.77], [-5.09, 1.6, 46.29], [-1.86, 0.19, 46.35], [-5.03, 6.32, 46.34], [-6.5, 1.35, 44.91], [-0.39, 5.15, 44.91], [-6.92, 3.25, 44.92], [-7.09, 6.57, 43.49], [-1.82, 0.18, 43.49], [-5.07, 6.32, 43.49], [-3.62, 6.57, 42.08], [-0.38, 5.15, 42.07], [-6.52, 1.35, 42.06], [-5.04, 6.33, 40.67], [-1.86, 0.18, 40.67], [-5.09, 1.59, 40.66], [-1.62, 1.59, 39.24], [-0.34, 5.16, 39.25], [-6.55, 1.35, 39.24], [-5.09, 1.59, 37.84], [-1.86, 0.18, 37.82], [-5.04, 6.33, 37.82], [-6.51, 1.35, 36.42], [-0.38, 5.15, 36.42], [-6.92, 3.25, 36.41], [-7.09, 6.57, 35.0], [-1.82, 0.18, 35.0], [-5.07, 6.32, 35.0], [-3.62, 6.59, 33.59], [-0.39, 5.14, 33.58], [-6.5, 1.33, 33.56], [-5.03, 6.34, 32.16], [-1.84, 0.21, 32.12], [-5.08, 1.6, 32.13], [-5.29, 4.91, 30.76], [-0.37, 5.11, 30.77], [-6.53, 1.42, 30.65], [-4.83, 1.6, 29.21], [-1.74, 0.1, 29.31], [-5.26, 6.28, 29.3]], "relaxed_positions_A": [[-1.63, 5.25, 6.82], [-1.43, 0.54, 7.19], [-3.35, 3.95, 7.32], [-1.59, 2.47, 7.63], [-3.34, 4.14, 9.59], [-3.52, 6.04, 10.06], [-1.61, 2.71, 9.99], [-3.35, 1.31, 10.53], [-1.61, 3.07, 12.26], [-1.78, 4.97, 12.83], [-3.34, 1.65, 12.83], [-1.61, 0.24, 13.39], [-3.34, 2.07, 15.1], [-3.51, 3.97, 15.66], [-1.6, 0.66, 15.66], [-3.68, 5.88, 16.22], [-1.59, 1.08, 17.93], [-1.76, 2.98, 18.49], [-3.67, 6.3, 18.49], [-1.93, 4.88, 19.06], [-3.32, 0.08, 20.76], [-3.49, 1.99, 21.32], [-1.93, 5.3, 21.32], [-3.66, 3.89, 21.89], [-1.91, 5.67, 23.6], [-1.74, 0.93, 24.1], [-3.64, 4.28, 24.15], [-1.93, 2.82, 24.62], [-3.6, 4.57, 26.49], [-3.83, 6.5, 26.94], [-1.91, 3.0, 26.88], [-0.07, 1.76, 27.37], [-5.1, 5.25, 6.82], [-4.9, 0.54, 7.19], [-6.82, 3.95, 7.32], [-5.07, 2.47, 7.63], [-6.82, 4.14, 9.59], [-6.99, 6.04, 10.06], [-5.08, 2.71, 9.99], [-6.82, 1.31, 10.53], [-5.08, 3.07, 12.26], [-5.25, 4.97, 12.83], [-6.82, 1.65, 12.83], [-5.08, 0.24, 13.39], [-6.81, 2.07, 15.1], [-6.98, 3.97, 15.66], [-5.07, 0.66, 15.66], [-7.15, 5.88, 16.22], [-5.06, 1.08, 17.93], [-5.23, 2.98, 18.49], [-7.14, 6.3, 18.49], [-5.4, 4.88, 19.06], [-6.79, 0.08, 20.76], [-6.96, 1.99, 21.32], [-5.4, 5.3, 21.32], [-7.13, 3.89, 21.89], [-5.39, 5.67, 23.63], [-5.21, 0.94, 24.1], [-7.14, 4.26, 24.15], [-5.38, 2.85, 24.56], [-0.24, 4.55, 26.49], [-0.32, 6.49, 26.91], [-5.38, 3.19, 26.81], [-3.72, 1.76, 27.5], [-1.6, 3.05, 49.16], [-5.32, 3.48, 49.16], [-1.81, 4.93, 48.95], [-5.28, 4.93, 47.78], [-3.66, 1.79, 47.75], [-3.25, 4.75, 47.75], [-1.81, 4.93, 46.27], [-5.52, 3.52, 46.33], [-1.4, 3.01, 46.33], [-3.21, 4.68, 44.89], [-3.7, 1.85, 44.9], [-3.63, 6.58, 44.9], [-3.46, 3.26, 43.47], [-5.47, 3.51, 43.47], [-1.44, 3.02, 43.47], [-6.93, 3.27, 42.06], [-3.69, 1.85, 42.05], [-3.23, 4.68, 42.04], [-1.4, 3.02, 40.65], [-5.52, 3.51, 40.65], [-1.81, 4.92, 40.64], [-5.28, 4.92, 39.23], [-3.65, 1.85, 39.23], [-3.26, 4.68, 39.23], [-1.81, 4.92, 37.82], [-5.51, 3.51, 37.8], [-1.41, 3.02, 37.8], [-3.23, 4.68, 36.41], [-3.69, 1.85, 36.41], [-3.63, 6.58, 36.39], [-3.46, 3.26, 34.98], [-5.47, 3.51, 34.98], [-1.44, 3.02, 34.98], [-6.94, 3.24, 33.56], [-3.7, 1.86, 33.55], [-3.21, 4.69, 33.57], [-1.4, 3.0, 32.12], [-5.53, 3.5, 32.16], [-1.81, 4.92, 32.23], [-1.6, 1.61, 30.66], [-3.63, 1.78, 30.69], [-3.28, 4.75, 30.78], [-1.84, 4.95, 29.6], [-5.32, 3.55, 29.29], [-1.64, 3.14, 29.33], [-5.25, 6.37, 49.16], [-1.68, 0.16, 49.16], [-5.11, 1.61, 48.95], [-1.64, 1.61, 47.78], [-0.36, 5.1, 47.75], [-6.55, 1.43, 47.75], [-5.11, 1.61, 46.27], [-1.88, 0.2, 46.33], [-5.05, 6.33, 46.33], [-6.51, 1.36, 44.89], [-0.4, 5.17, 44.9], [-6.93, 3.27, 44.9], [-7.1, 6.58, 43.47], [-1.83, 0.2, 43.47], [-5.08, 6.34, 43.47], [-3.63, 6.58, 42.06], [-0.39, 5.17, 42.05], [-6.53, 1.36, 42.04], [-5.05, 6.34, 40.65], [-1.87, 0.19, 40.65], [-5.11, 1.61, 40.64], [-1.63, 1.61, 39.23], [-0.35, 5.17, 39.23], [-6.56, 1.36, 39.23], [-5.11, 1.61, 37.82], [-1.87, 0.19, 37.8], [-5.05, 6.34, 37.8], [-6.53, 1.37, 36.41], [-0.39, 5.17, 36.41], [-6.93, 3.27, 36.39], [-7.1, 6.58, 34.98], [-1.83, 0.2, 34.98], [-5.08, 6.34, 34.98], [-3.62, 6.61, 33.55], [-0.4, 5.16, 33.57], [-6.51, 1.35, 33.55], [-5.05, 6.35, 32.16], [-1.85, 0.22, 32.12], [-5.1, 1.61, 32.09], [-5.3, 4.93, 30.75], [-0.38, 5.12, 30.76], [-6.54, 1.43, 30.67], [-4.85, 1.62, 29.17], [-1.75, 0.11, 29.31], [-5.26, 6.31, 29.3]], "largest_force_eV_per_A": 0.062}, "run_times": ["structure search with the learned potential PET-MAD and D3 (154 atoms): 269 s on 16 vCPUs (AMD EPYC).", "r²SCAN+rVV10 potentials and edges of a bulk crystal in our DFT code, 2 runs (4 to 9 atoms): 4 to 6 s each on 16 vCPUs (AMD EPYC).", "HSE06 band edges of a bulk crystal in our DFT code, 2 runs (4 to 9 atoms): 6 s each on 16 vCPUs (AMD EPYC).", "r²SCAN+rVV10 relaxation of a slab in our DFT code, 3 runs (64 to 154 atoms): 42 to 659 s each on 16 vCPUs (AMD EPYC).", "r²SCAN+rVV10 single point of a slab in our DFT code, 3 runs (64 to 154 atoms): 47 to 216 s each on 16 vCPUs (AMD EPYC, Intel Xeon)."]}